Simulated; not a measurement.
{"series": "Adsorption of Pt(MeCp)Me3 on wurtzite ZnO(10-10)", "what_changes": "how the surface is ended", "about": "These values are gathered from the members' own records, and the series may have further members that aren't given here. A pair of members is compared in the methods that have both. The methods disagree on it if two put it in opposite orders, each by more than any stated margin, and it's otherwise too close to tell if one is within that margin. Signs are counted likewise. A percentage is null where the mean size is within the margin. Agreement between methods doesn't show that they're right.", "quantities": [{"quantity": "adsorption energy, in eV", "methods_and_checks": ["Plane-wave PAW DFT, with one adsorbate in a periodic slab's cell. A learned potential proposed the poses, r²SCAN+rVV10 relaxed the best, and the other functionals took its lowest structure, which they relaxed again on metals and left as it was elsewhere, so another form may be lower in them. Each value is for the lowest structure found in which the adsorbate stays whole, counted from the clean slab and the free adsorbate, and is negative for binding. A member that reacted in every start, or in effect in its lowest structure, is missing. Reactions weren't searched for and no barrier was calculated, so a member with no remark on a lower product may be only metastable too. Members can also differ in their cell, as each one's coverage shows, and unlike surfaces in their slab's thickness and in how fully they're ended."], "members": [{"member": "bare wurtzite ZnO(10-10)", "note": "0.7 per nm²; C bonded to the surface's Zn at 2.14 Å, with 3 Pt–C bonds much stretched; its class is unchecked against measurements; its own record has a doubt", "r²SCAN+rVV10": -1.47, "rev-vdW-DF2": -1.04, "RPBE-D3": -1.8, "HSE06-D3": -1.41, "ωB97M-V": -1.26}, {"member": "fluorinated wurtzite ZnO(10-10), with 11.9 F per nm²", "note": "0.7 per nm²; Pt bonded to the surface's Zn at 2.62 Å, with 1 Zn–O bond of the slab opened; counted from a metastable form of the clean slab; its class is unchecked against measurements", "r²SCAN+rVV10": -1.03, "rev-vdW-DF2": -0.82, "RPBE-D3": -0.97, "HSE06-D3": -0.95, "ωB97M-V": -0.97}, {"member": "hydroxylated wurtzite ZnO(10-10), with 3.0 terminal OH, 3.0 bridging OH and 3.0 H₂O per nm²", "note": "0.7 per nm²; no bond to the surface; its class is unchecked against measurements", "r²SCAN+rVV10": -0.73, "rev-vdW-DF2": -0.54, "RPBE-D3": -0.7, "HSE06-D3": -0.73, "ωB97M-V": -0.73}], "agreement": {"margin": 0.05, "all methods": {"on_each_member's_sign": {"agree": 3, "disagree": 0}, "on_each_pair's_order": {"agree": 3, "disagree": 0}}, "rev-vdW-DF2 against r²SCAN+rVV10": {"on_each_member's_sign": {"agree": 3, "disagree": 0}, "on_each_pair's_order": {"agree": 3, "disagree": 0}, "mean_difference": 0.277, "mean_absolute_difference_as_percent_of_the_mean_size": 25.7, "mean_absolute_difference_in_changes_between_members_as_percent_of_their_mean_size": 32.4}, "RPBE-D3 against r²SCAN+rVV10": {"on_each_member's_sign": {"agree": 3, "disagree": 0}, "on_each_pair's_order": {"agree": 3, "disagree": 0}, "mean_difference": -0.08, "mean_absolute_difference_as_percent_of_the_mean_size": 13.0, "mean_absolute_difference_in_changes_between_members_as_percent_of_their_mean_size": 52.7}, "HSE06-D3 against r²SCAN+rVV10": {"on_each_member's_sign": {"agree": 3, "disagree": 0}, "on_each_pair's_order": {"agree": 3, "disagree": 0}, "mean_difference": 0.0467, "mean_absolute_difference_as_percent_of_the_mean_size": 4.3, "mean_absolute_difference_in_changes_between_members_as_percent_of_their_mean_size": 10.8}, "ωB97M-V against r²SCAN+rVV10": {"on_each_member's_sign": {"agree": 3, "disagree": 0}, "on_each_pair's_order": {"agree": 3, "disagree": 0}, "mean_difference": 0.09, "mean_absolute_difference_as_percent_of_the_mean_size": 8.4, "mean_absolute_difference_in_changes_between_members_as_percent_of_their_mean_size": 28.4}}}]}